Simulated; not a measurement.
{"material": "P6₃/mmc Ti₂AlN(0001) on P-3m1 HfS₂(0001)", "family": "metals on semiconductors and insulators", "design": {"substrate": "HfS2", "film": "Ti2AlN", "fit": 1}, "method": "One abrupt interface between two stoichiometric slabs in vacuum, at 0 K, with the film strained to the substrate. Indices are on the axes of each space group's standard setting. Each crystal was relaxed beforehand in r²SCAN+rVV10 in VASP. The learned potential PET-MAD ranked its faces and endings, and with D3 chose the arrangement, and but for magnetic metals and some other magnets set the film's thinning and inner displacements and each slab's far face, which DFT holds as they are. r²SCAN+rVV10 in our DFT code (PAW, 480 eV, dipole correction) relaxed up to 6 Å on each side of the interface, and the same atoms of each slab alone, for up to three pairs of endings. The values are those of the pair with the highest work of separation less the cost of its two cuts, which is the potential's less what the bare slabs gain in DFT. Band edges are those of the unstrained bulk crystals in HSE06, plus any spin–orbit shift from r²SCAN in VASP, lined up by the atoms' potentials in each slab's middle, and followed to the interface along any field there.", "check_against_measurements": {"summary": "The barriers were compared with published measurements on 249 pairs, whatever face was measured and with a pair's two barriers related by its measured gap, and were 0.45 eV off for electrons and 0.53 for holes (root mean square), with the largest misses on wide gaps. Their differences between two substrates under one metal beat predicting none, though for electrons only narrowly without the gaps of over 5 eV, but those between two metals on one substrate didn't: they were 0.44 eV off against 0.38, though 70% of those measured at 0.2 eV or more had the right sign. The works were compared with those of 62 pairs, mostly from liquid drops on ceramics or glass and then raised by 28% (the median by which the solid metals' calculated surface energies exceed their liquids' measured surface tensions), and were 0.76 J/m² too high on average, most of all on nitrides, SiC and diamond, and their differences were worse than predicting none (1.04 against 0.54 J/m²). The dipole is unchecked. Where two metals' barriers were calculated to differ by 0.65 eV or more, the measured difference was typically a third of that, so a ranking of metals is the calculation's, and may not hold in real contacts. The 25 electron barriers that were calculated at 0.6 eV or less, with 1.5 eV or more for holes, were 0.5 eV too low on average. About a fifth of the library was added after this comparison: most of its magnets, ordered alloys and semimetals, every crystal of over 24 atoms, and those with Pr, Nd or a noble gas. Eleven electron barriers with those metals, seven of them Cr's, were then 0.77 eV off, or 0.43 without Cr on BN, which was 2.2 eV too low. Three more were stopped unfinished.", "properties": {"electron barrier": {"bar": "missed, with an error in a change of substrate of 0.63 eV, against a bar of 0.40 and 1.31 for predicting no change", "least_change_taken_as_resolved": "0.65 eV"}, "hole barrier": {"bar": "missed, with an error in a change of substrate of 0.80 eV, against a bar of 0.40 and 1.71 for predicting no change", "least_change_taken_as_resolved": "0.8 eV"}}, "failed": {"a barrier's change between two metals on one substrate": "an error of 0.44 eV, against a bar of 0.40 and 0.38 for predicting no change", "work of separation": "an error in a change of 1.04 J/m², against a bar of 0.45 and 0.54 for predicting no change"}}, "known_limit": "Against measurements of liquid metals on crystals with a gap, this method's works of separation did worse than predicting no change. They are those of ideal, clean faces, and can be many times the measured ones, above all on diamond, SiC and nitrides.", "warnings": ["Nothing tests how far the two crystals would react in time, or whether this interface could be grown. Other faces, endings or oxygen contents can give very different values."], "caution": "Some of these results are doubtful; see the notes after them.", "substrate": {"formula": "HfS2", "space_group": "P-3m1", "lattice_lengths_A": [3.63, 3.63, 5.885], "face": "(0001)", "cells_in_the_ending": 1, "outer_planes_before_relaxing": "S, Hf at 1.4 Å, S at 2.9 Å", "on_the_relaxed_bare_face": "each element's outermost atom lies at a depth of 0.0 Å for S and 1.4 Å for Hf", "hse06_gap_eV": 1.85, "r2scan_rvv10_gap_without_spin_orbit_coupling_eV": 1.33, "spin_orbit_coupling_included": true, "bare_ionisation_energy_eV": 6.81, "bare_electron_affinity_eV": 4.96}, "film": {"formula": "Ti2AlN", "space_group": "P6_3/mmc", "lattice_lengths_A": [2.975, 2.975, 13.605], "face": "(0001)", "cells_in_the_ending": 1, "outer_planes_before_relaxing": "Ti, N at 1.2 Å, Ti at 2.3 Å", "on_the_relaxed_bare_face": "each element's outermost atom lies at a depth of 0.0 Å for Ti, 1.1 Å for N and 4.5 Å for Al", "note": "The lattice lengths are the unstrained crystal's, and the bare levels the strained film's.", "bare_work_function_eV": 4.9}, "fit": "13 cells of Ti₂AlN(0001) on 9 of HfS₂(0001), with [52-70] along [11-20], in 102.7 Å² and 212 atoms; the film is strained by +1.5% and +1.5% in the plane and −0.7% along its normal", "values": {"electron_barrier_eV": 0.2, "hole_barrier_eV": 1.64, "work_of_separation_J_per_m2": 2.36, "shortest_distance_across_A": 2.31, "interface_dipole_eV": -0.26}, "standard_errors": {"electron_barrier_eV": 0.2, "hole_barrier_eV": 0.2, "interface_dipole_eV": 0.2}, "definitions": {"electron_barrier_eV": "The substrate's conduction edge less the Fermi level.", "hole_barrier_eV": "The Fermi level less the substrate's valence edge.", "work_of_separation_J_per_m2": "The energy to part the interface into two relaxed slabs, with the film still strained.", "shortest_distance_across_A": "The shortest distance between an atom of the substrate and one of the film.", "interface_dipole_eV": "How far joining raises the film's levels against the substrate's, from where a common vacuum level puts them.", "standard_errors": "Rough allowances for tied endings, a field in a slab, charge in r²SCAN's bands or a semimetal's gap on the k-mesh. They aren't statistical, and leave out the method's own error."}, "search": ["the learned potential PET-MAD, with D3's dispersion, relaxed 32 placings of 2 pairs of endings, and has a work of separation of 2.85 J/m² for this one", "HfS₂ ends, before relaxing and in one cell of its face, in S, Hf at 1.4 Å, S at 2.9 Å", "Ti₂AlN ends, before relaxing and in one cell of its face, in Ti, N at 1.2 Å, Ti at 2.3 Å"], "other_endings": [], "bonding": "shortest distance across 2.31 Å (Ti–S, the film's atom first); contacts within 1.17 times their covalent radii and 0.7 Å of both atoms' shortest: Ti–S 25.3 per nm² at 2.31–2.75 Å", "structure": {"cell_A": [[10.889, 0.0, 0.0], [-5.445, 9.431, 0.0], [0.0, 0.0, 48.0]], "symbols": "S Hf S S Hf S S Hf S S Hf S S Hf S S Hf S S Hf S S Hf S S Hf S S Hf S S Hf S S Hf S S Hf S S Hf S S Hf S S Hf S S Hf S S Hf S S Hf S S Hf S S Hf S S Hf S S Hf S S Hf S S Hf S S Hf S S Hf S S Hf S S Hf S S Hf S S Hf S S Hf S S Hf S S Hf S S Hf S S Hf S Al Ti N Ti Al Ti N Ti Al Ti N Ti Al Ti N Ti Al Ti N Ti Al Ti N Ti Al Ti N Ti Al Ti N Ti Al Ti N Ti Al Ti N Ti Al Ti N Ti Al Ti N Ti Al Ti N Ti Al Ti N Ti Al Ti N Ti Al Ti N Ti Al Ti N Ti Al Ti N Ti Al Ti N Ti Al Ti N Ti Al Ti N Ti Al Ti N Ti Al Ti N Ti Al Ti N Ti Al Ti N Ti Al Ti N Ti", "substrate_atoms": 108, "positions_from_the_learned_potential_A": [[1.81, 1.04, 7.25], [5.44, 9.42, 8.69], [-0.0, 2.09, 10.12], [1.81, 1.05, 13.13], [0.0, 0.0, 14.57], [-0.0, 2.1, 16.0], [1.81, 1.05, 19.02], [0.0, 0.0, 20.45], [-0.0, 2.1, 21.89], [1.77, 1.16, 24.91], [5.31, 9.38, 25.96], [-0.49, 1.64, 27.82], [-0.0, 4.18, 7.25], [9.07, 3.13, 8.69], [-1.82, 5.23, 10.12], [-0.0, 4.19, 13.13], [-1.81, 3.14, 14.57], [-1.81, 5.24, 16.0], [-0.0, 4.19, 19.02], [-1.81, 3.14, 20.45], [-1.81, 5.24, 21.89], [0.01, 4.2, 25.34], [-1.89, 3.47, 26.79], [-1.97, 5.93, 27.83], [-1.82, 7.33, 7.25], [7.25, 6.27, 8.69], [-3.63, 8.38, 10.12], [-1.81, 7.33, 13.13], [-3.63, 6.29, 14.57], [-3.63, 8.38, 16.0], [-1.81, 7.33, 19.02], [-3.63, 6.29, 20.45], [-3.63, 8.38, 21.89], [-1.52, 7.29, 24.93], [-3.61, 6.46, 25.96], [-3.86, 8.52, 27.66], [5.44, 1.04, 7.25], [-1.82, 9.42, 8.69], [3.63, 2.09, 10.12], [5.44, 1.05, 13.13], [3.63, 0.0, 14.57], [3.63, 2.1, 16.0], [5.44, 1.05, 19.02], [3.63, 0.0, 20.45], [3.63, 2.1, 21.89], [5.45, 1.06, 24.78], [-1.86, 9.4, 26.09], [3.77, 1.85, 27.74], [3.63, 4.18, 7.25], [1.81, 3.13, 8.69], [1.81, 5.23, 10.12], [3.63, 4.19, 13.13], [1.81, 3.14, 14.57], [1.81, 5.24, 16.0], [3.63, 4.19, 19.02], [1.81, 3.14, 20.45], [1.81, 5.24, 21.89], [3.44, 4.0, 24.93], [1.61, 2.95, 26.78], [2.48, 5.07, 27.83], [1.81, 7.33, 7.25], [-0.01, 6.27, 8.69], [-0.0, 8.38, 10.12], [1.81, 7.33, 13.13], [-0.0, 6.29, 14.57], [-0.0, 8.38, 16.0], [1.81, 7.33, 19.02], [-0.0, 6.29, 20.45], [-0.0, 8.38, 21.89], [1.77, 7.24, 24.9], [0.3, 6.22, 26.78], [0.19, 8.65, 27.73], [9.07, 1.04, 7.25], [1.81, 9.42, 8.69], [7.26, 2.09, 10.12], [9.07, 1.05, 13.13], [7.26, 0.0, 14.57], [7.26, 2.1, 16.0], [9.07, 1.05, 19.02], [7.26, 0.0, 20.45], [7.26, 2.1, 21.89], [9.0, 1.34, 24.93], [1.89, 9.41, 26.06], [6.97, 2.13, 27.73], [7.26, 4.18, 7.25], [5.44, 3.13, 8.69], [5.44, 5.23, 10.12], [7.26, 4.19, 13.13], [5.44, 3.14, 14.57], [5.44, 5.24, 16.0], [7.26, 4.19, 19.02], [5.44, 3.14, 20.45], [5.44, 5.24, 21.89], [7.38, 4.21, 24.91], [5.45, 3.23, 26.08], [5.67, 5.4, 27.66], [5.44, 7.33, 7.25], [3.62, 6.27, 8.69], [3.63, 8.38, 10.12], [5.44, 7.33, 13.13], [3.63, 6.29, 14.57], [3.63, 8.38, 16.0], [5.44, 7.33, 19.02], [3.63, 6.29, 20.45], [3.63, 8.38, 21.89], [5.45, 7.35, 24.54], [3.76, 6.21, 25.96], [3.65, 8.14, 27.66], [-2.08, 6.39, 40.75], [-3.76, 6.87, 38.53], [-2.5, 8.08, 37.37], [-2.08, 6.39, 36.24], [-3.76, 6.87, 34.04], [-2.13, 6.39, 31.85], [-2.52, 8.07, 30.65], [-3.73, 6.82, 29.46], [5.88, 5.66, 40.75], [4.2, 6.14, 38.53], [5.45, 7.35, 37.37], [5.87, 5.66, 36.24], [4.2, 6.15, 34.04], [5.86, 5.68, 31.78], [5.45, 7.36, 30.58], [4.13, 6.15, 29.46], [7.97, 3.49, 40.75], [6.29, 3.97, 38.53], [7.55, 5.18, 37.37], [7.97, 3.48, 36.24], [6.29, 3.97, 34.04], [7.94, 3.48, 31.87], [7.52, 5.15, 30.69], [6.31, 3.91, 29.52], [2.95, 4.94, 40.75], [1.27, 5.42, 38.53], [2.52, 6.63, 37.37], [2.94, 4.94, 36.24], [1.27, 5.42, 34.04], [2.96, 4.97, 31.85], [2.51, 6.67, 30.69], [1.2, 5.43, 29.7], [5.04, 2.76, 40.75], [3.36, 3.24, 38.53], [4.62, 4.45, 37.37], [5.04, 2.76, 36.24], [3.36, 3.25, 34.04], [5.03, 2.78, 31.81], [4.61, 4.48, 30.65], [3.27, 3.28, 29.56], [7.14, 0.59, 40.75], [5.46, 1.07, 38.53], [6.71, 2.28, 37.37], [7.13, 0.58, 36.24], [5.45, 1.07, 34.04], [7.15, 0.59, 31.81], [6.71, 2.26, 30.72], [5.45, 1.07, 29.5], [0.02, 4.21, 40.75], [-1.66, 4.69, 38.53], [-0.41, 5.9, 37.37], [0.01, 4.21, 36.24], [-1.67, 4.7, 34.04], [0.01, 4.21, 31.92], [-0.43, 5.91, 30.81], [-1.64, 4.64, 29.7], [2.11, 2.04, 40.75], [0.43, 2.52, 38.53], [1.68, 3.73, 37.37], [2.1, 2.03, 36.24], [0.43, 2.52, 34.04], [2.13, 2.02, 31.87], [1.69, 3.75, 30.81], [0.47, 2.57, 29.7], [-1.24, 9.29, 40.75], [2.53, 0.34, 38.53], [3.78, 1.55, 37.37], [-1.25, 9.29, 36.24], [2.52, 0.34, 34.04], [-1.26, 9.28, 31.81], [3.8, 1.56, 30.72], [2.56, 0.38, 29.52], [0.85, 7.11, 40.75], [-0.83, 7.6, 38.53], [0.43, 8.8, 37.37], [0.85, 7.11, 36.24], [-0.83, 7.6, 34.04], [0.85, 7.14, 31.87], [0.41, 8.82, 30.72], [-0.82, 7.51, 29.56], [10.07, 1.31, 40.75], [8.39, 1.79, 38.53], [-1.25, 3.0, 37.37], [10.06, 1.31, 36.24], [8.39, 1.79, 34.04], [10.08, 1.27, 31.85], [-1.24, 2.99, 30.81], [8.46, 1.86, 29.57], [-4.17, 8.56, 40.75], [5.04, 9.05, 38.53], [0.85, 0.82, 37.37], [-4.18, 8.56, 36.24], [5.03, 9.05, 34.04], [-4.19, 8.54, 31.78], [0.88, 0.82, 30.69], [5.07, 9.11, 29.46], [3.79, 7.84, 40.75], [2.11, 8.32, 38.53], [8.8, 0.1, 37.37], [3.78, 7.84, 36.24], [2.1, 8.32, 34.04], [3.8, 7.84, 31.78], [8.82, 0.1, 30.65], [2.05, 8.34, 29.53]], "relaxed_positions_A": [[1.81, 1.04, 7.25], [5.44, 9.42, 8.69], [-0.0, 2.09, 10.12], [1.81, 1.05, 13.13], [0.0, 0.0, 14.57], [0.0, 2.1, 16.0], [1.81, 1.05, 19.02], [0.0, 0.0, 20.45], [0.0, 2.1, 21.89], [1.87, 1.12, 25.05], [5.36, 9.41, 25.98], [-0.48, 1.62, 27.85], [-0.0, 4.18, 7.25], [9.07, 3.13, 8.69], [-1.82, 5.23, 10.12], [0.0, 4.19, 13.13], [-1.81, 3.14, 14.57], [-1.81, 5.24, 16.0], [0.0, 4.19, 19.02], [-1.81, 3.14, 20.45], [-1.81, 5.24, 21.89], [0.09, 4.2, 25.39], [-1.82, 3.51, 26.83], [-2.0, 5.9, 27.86], [-1.82, 7.33, 7.25], [7.25, 6.27, 8.69], [-3.63, 8.38, 10.12], [-1.81, 7.33, 13.13], [-3.63, 6.29, 14.57], [-3.63, 8.38, 16.0], [-1.81, 7.33, 19.02], [-3.63, 6.29, 20.45], [-3.63, 8.38, 21.89], [-1.52, 7.4, 25.04], [-3.57, 6.52, 26.03], [-3.93, 8.49, 27.74], [5.44, 1.04, 7.25], [-1.82, 9.42, 8.69], [3.63, 2.09, 10.12], [5.44, 1.05, 13.13], [3.63, 0.0, 14.57], [3.63, 2.1, 16.0], [5.44, 1.05, 19.02], [3.63, 0.0, 20.45], [3.63, 2.1, 21.89], [5.45, 0.95, 24.81], [-1.82, 9.41, 26.52], [3.97, 2.21, 27.65], [3.63, 4.18, 7.25], [1.81, 3.13, 8.69], [1.81, 5.23, 10.12], [3.63, 4.19, 13.13], [1.81, 3.14, 14.57], [1.81, 5.24, 16.0], [3.63, 4.19, 19.02], [1.81, 3.14, 20.45], [1.81, 5.24, 21.89], [3.52, 4.06, 24.86], [1.62, 2.87, 26.91], [2.42, 5.12, 27.8], [1.81, 7.33, 7.25], [-0.01, 6.27, 8.69], [-0.0, 8.38, 10.12], [1.81, 7.33, 13.13], [0.0, 6.29, 14.57], [0.0, 8.38, 16.0], [1.81, 7.33, 19.02], [0.0, 6.29, 20.45], [0.0, 8.38, 21.89], [1.79, 7.35, 24.97], [0.27, 6.26, 26.79], [0.25, 8.6, 27.83], [9.07, 1.04, 7.25], [1.81, 9.42, 8.69], [7.26, 2.09, 10.12], [9.07, 1.05, 13.13], [7.26, 0.0, 14.57], [7.26, 2.1, 16.0], [9.07, 1.05, 19.02], [7.26, 0.0, 20.45], [7.26, 2.1, 21.89], [9.02, 1.31, 24.96], [1.9, 9.53, 26.27], [7.0, 2.26, 27.7], [7.26, 4.18, 7.25], [5.44, 3.13, 8.69], [5.44, 5.23, 10.12], [7.26, 4.19, 13.13], [5.44, 3.14, 14.57], [5.44, 5.24, 16.0], [7.26, 4.19, 19.02], [5.44, 3.14, 20.45], [5.44, 5.24, 21.89], [7.51, 4.31, 24.91], [5.54, 3.15, 25.85], [5.66, 5.39, 27.68], [5.44, 7.33, 7.25], [3.62, 6.27, 8.69], [3.63, 8.38, 10.12], [5.44, 7.33, 13.13], [3.63, 6.29, 14.57], [3.63, 8.38, 16.0], [5.44, 7.33, 19.02], [3.63, 6.29, 20.45], [3.63, 8.38, 21.89], [5.46, 7.36, 24.58], [3.73, 6.22, 25.96], [3.69, 8.1, 27.71], [-2.11, 6.36, 40.84], [-3.8, 6.85, 38.62], [-2.54, 8.06, 37.46], [-2.12, 6.36, 36.32], [-3.8, 6.85, 34.13], [-2.16, 6.38, 31.91], [-2.55, 8.05, 30.72], [-3.78, 6.81, 29.53], [5.84, 5.64, 40.84], [4.16, 6.12, 38.62], [5.42, 7.33, 37.46], [5.84, 5.64, 36.32], [4.16, 6.12, 34.13], [5.81, 5.65, 31.83], [5.42, 7.33, 30.68], [4.1, 6.14, 29.5], [7.94, 3.46, 40.84], [6.26, 3.94, 38.62], [7.51, 5.15, 37.46], [7.93, 3.46, 36.32], [6.25, 3.95, 34.13], [7.9, 3.45, 31.93], [7.48, 5.11, 30.74], [6.26, 3.88, 29.58], [2.91, 4.91, 40.84], [1.23, 5.4, 38.62], [2.48, 6.6, 37.46], [2.9, 4.91, 36.32], [1.23, 5.4, 34.13], [2.93, 4.94, 31.9], [2.46, 6.65, 30.74], [1.17, 5.4, 29.74], [5.01, 2.74, 40.84], [3.32, 3.22, 38.62], [4.58, 4.43, 37.46], [5.0, 2.74, 36.32], [3.32, 3.22, 34.13], [4.99, 2.74, 31.87], [4.58, 4.43, 30.7], [3.24, 3.25, 29.65], [7.1, 0.56, 40.84], [5.42, 1.04, 38.62], [6.67, 2.25, 37.46], [7.09, 0.56, 36.32], [5.42, 1.05, 34.13], [7.09, 0.58, 31.87], [6.67, 2.24, 30.74], [5.39, 1.04, 29.47], [-0.02, 4.19, 40.84], [-1.7, 4.67, 38.62], [-0.45, 5.88, 37.46], [-0.03, 4.19, 36.32], [-1.7, 4.67, 34.13], [-0.03, 4.19, 31.99], [-0.46, 5.89, 30.84], [-1.68, 4.63, 29.76], [2.07, 2.01, 40.84], [0.39, 2.49, 38.62], [1.65, 3.7, 37.46], [2.07, 2.01, 36.32], [0.39, 2.5, 34.13], [2.09, 1.99, 31.93], [1.65, 3.73, 30.87], [0.42, 2.54, 29.76], [-1.28, 9.27, 40.84], [2.49, 0.32, 38.62], [3.74, 1.53, 37.46], [-1.28, 9.26, 36.32], [2.48, 0.32, 34.13], [-1.29, 9.27, 31.88], [3.74, 1.53, 30.72], [2.51, 0.31, 29.59], [0.82, 7.09, 40.84], [-0.86, 7.57, 38.62], [0.39, 8.78, 37.46], [0.81, 7.09, 36.32], [-0.87, 7.57, 34.13], [0.82, 7.12, 31.92], [0.37, 8.8, 30.78], [-0.85, 7.52, 29.59], [10.03, 1.29, 40.84], [8.35, 1.77, 38.62], [-1.28, 2.98, 37.46], [10.02, 1.28, 36.32], [8.35, 1.77, 34.13], [10.02, 1.26, 31.92], [-1.28, 2.96, 30.86], [8.41, 1.83, 29.59], [-4.21, 8.54, 40.84], [5.0, 9.02, 38.62], [0.81, 0.8, 37.46], [-4.22, 8.54, 36.32], [5.0, 9.02, 34.13], [-4.22, 8.52, 31.86], [0.84, 0.81, 30.77], [5.03, 9.06, 29.55], [3.75, 7.82, 40.84], [2.07, 8.3, 38.62], [8.77, 0.08, 37.46], [3.74, 7.81, 36.32], [2.06, 8.3, 34.13], [3.76, 7.82, 31.84], [8.77, 0.09, 30.71], [2.03, 8.36, 29.57]], "largest_force_eV_per_A": 0.06}, "notes_on_the_results": {"warnings": ["The Fermi level has reached r²SCAN's own conduction band, whose carriers hold it back, so the barriers are less sure. The edges are read just behind the relaxed atoms."]}, "run_times": ["structure search with the learned potential PET-MAD and D3 (212 atoms): 258 s on 16 vCPUs (AMD EPYC).", "r²SCAN+rVV10 potentials and edges of a bulk crystal in our DFT code (3 atoms): 5 s on 16 vCPUs (AMD EPYC).", "HSE06 band edges of a bulk crystal in our DFT code (3 atoms): 8 s on 16 vCPUs (AMD EPYC).", "r²SCAN+rVV10 relaxation of a slab in our DFT code, 3 runs (104 to 212 atoms): 42 to 1,994 s each on 16 vCPUs (AMD EPYC, Intel Xeon).", "r²SCAN+rVV10 single point of a slab in our DFT code (212 atoms): 919 s on 60 vCPUs (Intel Xeon).", "r²SCAN+rVV10 single point of a slab in our DFT code, 2 runs (104 to 108 atoms): 73 to 147 s each on 16 vCPUs (AMD EPYC)."]}